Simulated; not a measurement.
{"series": "Adsorption of the radicals CH3, NH2, OH and F on GaN(10-10), with one OH on each top Ga and one H on each top N", "what_changes": "the element", "about": "These values are gathered from the members' own records, and the series may have further members that aren't given here. A pair of members is compared in the methods that have both. The methods disagree on it if two put it in opposite orders, each by more than any stated margin, and it's otherwise too close to tell if one is within that margin. Signs are counted likewise. A percentage is null where the mean size is within the margin. Agreement between methods doesn't show that they're right.", "quantities": [{"quantity": "adsorption energy, in eV", "methods_and_checks": ["Plane-wave PAW DFT, with one adsorbate in a periodic slab's cell. A learned potential proposed the poses, r²SCAN+rVV10 relaxed the best, and the other functionals took its lowest structure, which they relaxed again on metals and left as it was elsewhere, so another form may be lower in them. Each value is for the lowest structure found in which the adsorbate stays whole, counted from the clean slab and the free adsorbate, and is negative for binding. A member that reacted in every start, or in effect in its lowest structure, is missing. Reactions weren't searched for and no barrier was calculated, so a member with no remark on a lower product may be only metastable too. Members can also differ in their cell, as each one's coverage shows, and unlike surfaces in their slab's thickness and in how fully they're ended."], "members": [{"member": "NH2", "note": "1.0 per nm²; hydrogen-bonded; its class is unchecked against measurements", "r²SCAN+rVV10": -0.48, "rev-vdW-DF2": -0.42, "RPBE-D3": -0.42, "HSE06-D3": -0.44, "ωB97M-V": -0.46}, {"member": "OH", "note": "1.0 per nm²; hydrogen-bonded; the search also met a lower product of a reaction, at -1.13 eV in r²SCAN+rVV10; its class is unchecked against measurements", "r²SCAN+rVV10": -0.6, "rev-vdW-DF2": -0.62, "RPBE-D3": -0.53, "HSE06-D3": -0.47, "ωB97M-V": -0.47}, {"member": "F", "note": "1.0 per nm²; F bonded to the surface's Ga at 1.83 Å, with 1 Ga–N bond of the slab opened; its class is unchecked against measurements", "r²SCAN+rVV10": -1.99, "rev-vdW-DF2": -2.05, "RPBE-D3": -1.67, "HSE06-D3": -1.52, "ωB97M-V": -1.6}], "agreement": {"margin": 0.05, "all methods": {"on_each_member's_sign": {"agree": 3, "disagree": 0}, "on_each_pair's_order": {"agree": 2, "disagree": 0, "too_close_to_tell": 1}}, "rev-vdW-DF2 against r²SCAN+rVV10": {"on_each_member's_sign": {"agree": 3, "disagree": 0}, "on_each_pair's_order": {"agree": 3, "disagree": 0}, "mean_difference": -0.00667, "mean_absolute_difference_as_percent_of_the_mean_size": 4.6, "mean_absolute_difference_in_changes_between_members_as_percent_of_their_mean_size": 7.9}, "RPBE-D3 against r²SCAN+rVV10": {"on_each_member's_sign": {"agree": 3, "disagree": 0}, "on_each_pair's_order": {"agree": 3, "disagree": 0}, "mean_difference": 0.15, "mean_absolute_difference_as_percent_of_the_mean_size": 14.7, "mean_absolute_difference_in_changes_between_members_as_percent_of_their_mean_size": 17.2}, "HSE06-D3 against r²SCAN+rVV10": {"on_each_member's_sign": {"agree": 3, "disagree": 0}, "on_each_pair's_order": {"agree": 2, "disagree": 0, "too_close_to_tell": 1}, "mean_difference": 0.213, "mean_absolute_difference_as_percent_of_the_mean_size": 20.8, "mean_absolute_difference_in_changes_between_members_as_percent_of_their_mean_size": 28.5}, "ωB97M-V against r²SCAN+rVV10": {"on_each_member's_sign": {"agree": 3, "disagree": 0}, "on_each_pair's_order": {"agree": 2, "disagree": 0, "too_close_to_tell": 1}, "mean_difference": 0.18, "mean_absolute_difference_as_percent_of_the_mean_size": 17.6, "mean_absolute_difference_in_changes_between_members_as_percent_of_their_mean_size": 24.5}}}]}